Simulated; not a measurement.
{"property": "nucleation of a metal on a surface: a small cluster, flat against heaped", "metal": "Mo", "atoms": 6, "substrate": "bare MgO(100)", "series": ["Mo clusters on bare MgO(100), by the number of atoms", "Clusters of 6 atoms on bare MgO(100), by the metal", "Clusters of 6 Mo atoms, by the substrate"], "slab": "The slab was cut from the bulk crystal, with 3 planes, of which the lowest is held. Its back is bare and relaxed. Its cell has 96 atoms.", "method": "Plane-wave PAW DFT, with a dipole correction, a 2×2 k-mesh shifted off Γ and 0.03 eV of Gaussian smearing, from which the energies are extrapolated to none. r²SCAN+rVV10 (cutoff 570 eV) chose the structures. PBEsol (510 eV) and rev-vdW-DF2 (510 eV) relaxed those again wherever they give a value, with no wider search. All are on r²SCAN+rVV10's lattice. HSE06+D3(BJ) (510 eV) gives single points on r²SCAN+rVV10's structures. In the DFT code each final energy had a search for lower electronic states with collinear spins, which doesn't try every magnetic order. There is no spin–orbit, zero-point or thermal term, and no vibrations were calculated. The free atom is in each method's lowest state, which needn't be the real atom's.", "search": "The learned potentials PET-MAD-S v1.6.0 and PET-OMat-S v1.0.0 (with D3) and a third one relaxed 490 random, grown and altered starts, and any that split or came within 4.3 Å of its periodic image was dropped. r²SCAN+rVV10 at 450 eV on a 1×1 k-mesh shifted off Γ began to relax 22 of their low structures, and went on with 8, of which 3 had the full settings. A potential also chose some of the relaxations' steps, but every structure here ends on DFT's own forces (at most 0.06 eV/Å, or 0.08 in the other relaxed methods).", "definitions": "A cluster is heaped if an atom sits on top of others, or stands over 1.2 Å above one and clearly further from the slab, so an upright one counts. Any other is called flat, and can be tilted, puckered or even three-dimensional. Either may be a saddle. One under which a bond of the slab has parted counts apart, as reacted. Reactions, alloying and defects weren't searched for. But for their difference, the energies are of the lower of flat and heaped, and a positive binding is a gain.", "known_errors": "This method missed our own marks against measurements. In r²SCAN+rVV10, dimers' binding on metals had a median error of 47% (0.09 eV; always guessing the measured median gives 34%), too strong in 6 of 14, with the right sign in 10 of 11 changes over 0.1 eV. Lone atoms' binding, nearly all on metals, had a median error of 26% (0.53 eV; always guessing the measured median gives 15%), too strong in 21 of 26, with the right sign in 48 of 62 changes over 0.1 eV. Whether the flat cluster of six is the lower gave the observed wetting in 50 of 59 pairs, and wrongly said 'wets' in 9 and 'does not wet' in 0, while guessing that metals alone are wetted gets 50. No nitride, silica or passivated face was among these. A search of twice the effort from another seed, on 25 random pairs of this sort, ended over 0.1 eV lower for 8 of 129 structures and as much higher for 1 (by at most 1.2 eV, or 11% of that one's binding against free atoms). It found 6 forms that the first hadn't, and missed 3. With a denser mesh (and a metal one layer thicker) or a wider sheet, the binding per atom of 12 clusters of four against free atoms moved by at most 0.09 eV (2%). Heaped less flat moved by at most 0.11 eV (10% of its mean size), but for one case whose new search missed the lowest heap, by 2.0 eV.", "doubts": ["Some of these results are doubtful; see the notes after them."], "note": "Its flat form's atoms differ in height by 1.1 Å, so that form isn't a level layer.", "energies_eV": {"heaped less flat, for the whole cluster (positive if flat is lower)": {"r²SCAN+rVV10": -1.35, "PBEsol": -1.72, "rev-vdW-DF2": -1.67, "HSE06+D3(BJ)": -0.69}, "binding per atom, against lone adatoms": {"r²SCAN+rVV10": 2.55, "PBEsol": 3.8, "rev-vdW-DF2": 3.52, "HSE06+D3(BJ)": 2.24}, "binding of the last atom, against a lone adatom": {"r²SCAN+rVV10": 3.52, "PBEsol": 5.05, "rev-vdW-DF2": 4.71}, "energy per atom over the bulk metal": {"r²SCAN+rVV10": 2.8, "PBEsol": 2.73, "rev-vdW-DF2": 2.64}, "binding per atom, against free atoms": {"r²SCAN+rVV10": 3.19, "PBEsol": 4.39, "rev-vdW-DF2": 4.12, "HSE06+D3(BJ)": 3.09}, "binding against two clusters, of 4 and 2 atoms": {"r²SCAN+rVV10": 3.71, "PBEsol": 4.6, "rev-vdW-DF2": 4.31, "HSE06+D3(BJ)": 2.64}, "binding against two clusters, of 3 and 3 atoms": {"r²SCAN+rVV10": 5.34, "PBEsol": 5.94, "rev-vdW-DF2": 5.61}}, "agreement_on_the_sign": {"heaped less flat, for the whole cluster (positive if flat is lower)": "all 4 methods agree", "binding per atom, against lone adatoms": "all 4 methods agree"}, "structures_in_r²SCAN+rVV10": {"surface_cell_ang": [[11.87, 0.0], [0.0, 11.87]], "flat": {"shape": "three-dimensional", "raised_atoms": 0, "distances_between_neighbours_ang": [2.08, 2.25, 2.32, 2.32, 2.46, 2.71, 2.73, 2.76, 2.87], "each_atom's_nearest_in_the_slab_ang": ["O 2.14", "O 2.20", "Mg 3.16, O 3.60", "O 2.25", "O 2.21", "O 2.18"], "heights_over_the_clean_slab's_highest_atom_but_H_ang": [2.07, 2.12, 3.15, 2.31, 2.19, 2.19], "largest_move_of_a_slab_atom_but_H_ang": 0.14, "bader_charge_e": -0.33, "atoms'_Hirshfeld_moments_muB": [-0.5, 1.0, -1.3, 1.6, 1.4, -0.4], "moment_of_the_cell_muB": 2.0, "highest_filled_and_lowest_empty_level_on_the_mesh_from_the_vacuum_eV": [-3.91, -3.36], "binding_within_the_cluster_lifted_off_and_frozen_eV": 12.01, "binding_of_that_frozen_cluster_to_the_slab_eV": 5.78, "distance_to_its_periodic_image_ang": 6.8, "atoms_from_its_middle_ang": ["Mo -0.13 1.06 -0.27", "Mo 0.25 -1.23 -0.22", "Mo -2.16 -0.46 0.81", "Mo -2.81 1.33 -0.02", "Mo 2.31 0.77 -0.15", "Mo 2.55 -1.47 -0.15"], "nearest_slab_atoms_ang": ["O -0.20 1.33 -2.39", "O 2.86 -1.73 -2.29", "O -0.15 -1.71 -2.33", "O 2.82 1.29 -2.24", "O -3.18 1.30 -2.25", "Mg 1.31 -0.19 -2.49", "Mg -1.73 -0.27 -2.31", "Mg -1.65 2.88 -2.32", "Mg 1.31 2.86 -2.27", "Mg 1.33 -3.26 -2.31", "Mg 4.37 -0.21 -2.30", "Mg -4.64 2.81 -2.36", "Mg -4.64 -0.24 -2.32", "Mg 4.34 -3.22 -2.38"]}, "heaped": {"shape": "three-dimensional", "raised_atoms": 4, "distances_between_neighbours_ang": [2.19, 2.3, 2.3, 2.3, 2.3, 2.54, 2.54, 2.68, 2.68, 2.69, 2.69, 2.76, 3.37], "each_atom's_nearest_in_the_slab_ang": ["O 2.11", "Mg 3.87", "O 4.57", "Mg 3.92", "O 2.11", "O 4.58"], "heights_over_the_clean_slab's_highest_atom_but_H_ang": [2.18, 3.93, 4.69, 3.98, 2.17, 4.7], "largest_move_of_a_slab_atom_but_H_ang": 0.2, "bader_charge_e": -0.12, "atoms'_Hirshfeld_moments_muB": [0.0, 0.0, 0.0, 0.0, 0.0, 0.0], "moment_of_the_cell_muB": 0.0, "highest_filled_and_lowest_empty_level_on_the_mesh_from_the_vacuum_eV": [-3.49, -2.46], "binding_within_the_cluster_lifted_off_and_frozen_eV": 15.14, "binding_of_that_frozen_cluster_to_the_slab_eV": 4.01, "distance_to_its_periodic_image_ang": 8.5, "atoms_from_its_middle_ang": ["Mo -0.02 1.10 -1.43", "Mo 1.69 0.00 0.32", "Mo 0.02 -1.39 1.08", "Mo -1.68 0.00 0.38", "Mo -0.02 -1.09 -1.44", "Mo 0.01 1.38 1.09"], "nearest_slab_atoms_ang": ["O -0.03 -1.59 -3.49", "O -0.03 1.61 -3.48", "Mg 1.63 0.01 -3.55", "Mg -1.68 0.01 -3.55", "Mg 1.51 -3.02 -3.63", "Mg 1.51 3.04 -3.63", "Mg -1.56 -3.02 -3.63", "Mg -1.56 3.04 -3.63"]}}, "states_in_HSE06+D3(BJ)": {"flat": {"moment_of_the_cell_muB": 2.0, "highest_filled_and_lowest_empty_level_on_the_mesh_from_the_vacuum_eV": [-3.92, -3.03]}, "heaped": {"moment_of_the_cell_muB": 0.0, "highest_filled_and_lowest_empty_level_on_the_mesh_from_the_vacuum_eV": [-3.69, -2.2]}, "clean slab": {"band_edges_from_the_vacuum_on_a_2x2_mesh_through_Gamma_eV": [-6.11, -1.22]}, "D3's_part_of_heaped_less_flat_which_can_jump_with_coordination_eV": 1.13}, "lone_adatom": {"binding_against_the_free_atom_eV": {"r²SCAN+rVV10": 0.64, "PBEsol": 0.59, "rev-vdW-DF2": 0.6, "HSE06+D3(BJ)": 0.84}, "in_r²SCAN+rVV10": {"each_atom's_nearest_in_the_slab_ang": ["O 2.46"], "heights_over_the_clean_slab's_highest_atom_but_H_ang": [2.51], "largest_move_of_a_slab_atom_but_H_ang": 0.05, "bader_charge_e": -0.03, "atoms'_Hirshfeld_moments_muB": [5.5], "moment_of_the_cell_muB": 6.0, "highest_filled_and_lowest_empty_level_on_the_mesh_from_the_vacuum_eV": [-3.63, -2.05]}}, "free_atom's_unpaired_electrons": {"r²SCAN+rVV10": 6.0, "PBEsol": 6.0, "rev-vdW-DF2": 6.0, "HSE06+D3(BJ)": 6.0}, "bulk_metal_cohesive_energy_eV": {"r²SCAN+rVV10": 5.99, "PBEsol": 7.12, "rev-vdW-DF2": 6.76}, "clean_slab_in_r²SCAN+rVV10": {"band_edges_from_the_vacuum_on_a_2x2_mesh_through_Gamma_eV": [-5.46, -1.36]}, "other_runs": "Those of the lone adatom, the clean slab and the other references are in this pair's record of two atoms, and each smaller cluster's in its own.", "notes_on_the_results": {"doubts": ["The program questioned the state or energy of the heaped cluster of 5 in PBEsol (reoriented_spins), the heaped cluster of 5 in rev-vdW-DF2 (reoriented_spins), the flat cluster in r²SCAN+rVV10 (unconfirmed_state) and the flat cluster in HSE06+D3(BJ) (dispersion_reference_change, unconfirmed_state)."]}, "run_times": ["relaxations with a learned potential, and not DFT, 5 runs (102 atoms): 1 to 26 s each on one shared H100.", "search for a cluster's structures on the learned potential PET-MAD-S v1.6.0 (102 atoms): 851 s on 8 vCPUs (AMD EPYC).", "search for a cluster's structures on the learned potential PET-OMat-S v1.0.0 (102 atoms): 769 s on 8 vCPUs (AMD EPYC).", "r²SCAN+rVV10 points of a first look at a cluster, in the DFT code, 10 runs (102 atoms): 350 to 972 s each on 8 vCPUs (AMD EPYC).", "r²SCAN+rVV10 points of a first look at a cluster (first steps chosen on PET-OMat-S v1.0.0, corrected to them), in the DFT code, 3 runs (102 atoms): 242 to 1,113 s each on 8 vCPUs (AMD EPYC).", "r²SCAN+rVV10 points of a first look at a cluster (first steps chosen on PET-MAD-S v1.6.0, corrected to them), in the DFT code, 9 runs (102 atoms): 395 to 966 s each on 8 vCPUs (AMD EPYC).", "r²SCAN+rVV10 points that relax a cluster, in the DFT code, 6 runs (102 atoms): 66 to 512 s each on 8 vCPUs (AMD EPYC).", "r²SCAN+rVV10 points that relax a cluster (first steps chosen on PET-MAD-S v1.6.0, corrected to them), in the DFT code (102 atoms): 1,347 s on 8 vCPUs (AMD EPYC).", "r²SCAN+rVV10 points that relax a cluster (first steps chosen on PET-OMat-S v1.0.0, corrected to them), in the DFT code (102 atoms): 2,911 s on 8 vCPUs (AMD EPYC).", "r²SCAN+rVV10 points that relax a cluster, with the search for lower states, in the DFT code, 2 runs (102 atoms): 1,501 to 1,752 s each on 16 vCPUs (AMD EPYC).", "r²SCAN+rVV10 points that relax a cluster, with the search for lower states (first steps chosen on PET-MAD-S v1.6.0, corrected to them), in the DFT code (102 atoms): 905 s on 16 vCPUs (AMD EPYC).", "PBEsol points that relax a cluster, with the search for lower states, in the DFT code (102 atoms): 632 s on 16 vCPUs (AMD EPYC).", "rev-vdW-DF2 points that relax a cluster, with the search for lower states, in the DFT code (102 atoms): 651 s on 16 vCPUs (AMD EPYC).", "HSE06+D3(BJ) single point of a cluster on its slab, with the search for lower states, in the DFT code, 2 runs (102 atoms): 68 to 159 s each on one H200.", "r²SCAN+rVV10 single points of a cluster lifted off its slab, with the search for lower states, in the DFT code, 2 runs (6 atoms): 226 to 397 s each on 8 vCPUs (AMD EPYC).", "PBEsol points that relax a cluster, with the search for lower states (first steps chosen on PET-MAD-S v1.6.0, corrected to them), in the DFT code (102 atoms): 392 s on 16 vCPUs (AMD EPYC).", "rev-vdW-DF2 points that relax a cluster, with the search for lower states (first steps chosen on PET-MAD-S v1.6.0, corrected to them), in the DFT code (102 atoms): 605 s on 16 vCPUs (Intel Xeon)."]}